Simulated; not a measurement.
{"material": "Im-3 IrAs₃(110) on Pnma SnS(100)", "family": "junctions of semiconductors and insulators", "design": {"substrate": "SnS", "film": "IrAs3", "fit": 1}, "method": "One abrupt interface between two stoichiometric slabs in vacuum, at 0 K, with the film strained to the substrate. Indices are on the axes of each space group's standard setting. Each crystal was relaxed beforehand in r²SCAN+rVV10 in VASP. The learned potential PET-MAD ranked its faces and endings, and with D3 chose the arrangement, and but for magnetic metals and some other magnets set the film's thinning and inner displacements and each slab's far face, which DFT holds as they are. r²SCAN+rVV10 in our DFT code (PAW, 480 eV, dipole correction) relaxed up to 6 Å on each side of the interface, and the same atoms of each slab alone, for up to three pairs of endings. The values are those of the pair with the highest work of separation less the cost of its two cuts, which is the potential's less what the bare slabs gain in DFT. Band edges are those of the unstrained bulk crystals in HSE06, plus any spin–orbit shift, lined up by the atoms' potentials in each slab's middle, and followed to the interface along any field there. The spin–orbit shifts of SnS and IrAs₃ are from r²SCAN in VASP.", "check_against_measurements": {"summary": "The valence offsets were compared with published measurements on 103 pairs, whatever face was measured, and the conduction offsets on 40, many of them derived from measured gaps. They were 0.91 and 0.93 eV off (root mean square). Half of the valence offsets were within 0.38 eV, but 19 missed by over 1 eV, and the worst by 3.9 eV. Sorted afterwards, those with a face that is said to be made neutral by a partly filled plane, or with a warning of a field, did no better than predicting no change, and those with a gap of over 6 eV were about 1.2 eV off. The work and the dipole are unchecked. About a fifth of the library was added after this comparison: most of its magnets, ordered alloys and semimetals, every crystal of over 24 atoms, and those with Pr, Nd or a noble gas.", "properties": {"valence offset": {"bar": "missed, with a mean error in a change of 0.92 eV, against a bar of 0.35 and 1.76 for predicting no change", "least_change_taken_as_resolved": "0.95 eV"}, "conduction offset": {"bar": "missed, with a mean error in a change of 0.70 eV, against a bar of 0.35 and 1.42 for predicting no change", "least_change_taken_as_resolved": "0.95 eV"}}}, "warnings": ["Nothing tests how far the two crystals would react in time, or whether this interface could be grown. Other faces, endings or oxygen contents can give very different values."], "caution": "Some of these results are doubtful; see the notes after them.", "substrate": {"formula": "SnS", "space_group": "Pnma", "lattice_lengths_A": [11.164, 3.962, 4.426], "face": "(100)", "cells_in_the_ending": 1, "outer_planes_before_relaxing": "Sn, S at 0.3 Å, S at 2.6 Å, Sn at 2.9 Å", "on_the_relaxed_bare_face": "each element's outermost atom lies at a depth of 0.0 Å for Sn and 0.4 Å for S", "hse06_gap_eV": 1.13, "r2scan_rvv10_gap_without_spin_orbit_coupling_eV": 1.05, "spin_orbit_coupling_included": true, "bare_ionisation_energy_eV": 4.7, "bare_electron_affinity_eV": 3.57}, "film": {"formula": "IrAs3", "space_group": "Im-3", "lattice_lengths_A": [8.492, 8.492, 8.492], "face": "(110)", "cells_in_the_ending": 1, "outer_planes_before_relaxing": "Ir, As₂ at 0.9 Å, As at 1.2 Å, As₂ at 2.1 Å (the cut goes through a plane of Ir₂, and leaves it partly filled, with Ir)", "on_the_relaxed_bare_face": "each element's outermost atom lies at a depth of 0.0 Å for Ir and 0.5 Å for As", "note": "The lattice lengths are the unstrained crystal's, and the bare levels the strained film's.", "hse06_gap_eV": 0.73, "r2scan_rvv10_gap_without_spin_orbit_coupling_eV": 0.4, "spin_orbit_coupling_included": true, "bare_ionisation_energy_eV": 4.14, "bare_electron_affinity_eV": 3.41}, "fit": "2 cells of IrAs₃(110) on 6 of SnS(100), with [001] along [001], in 105.2 Å² and 224 atoms; the film is strained by +4.2% and −1.0% in the plane and −0.5% along its normal", "values": {"valence_offset_eV": 1.03, "conduction_offset_eV": 0.63, "work_of_separation_J_per_m2": 0.95, "shortest_distance_across_A": 2.38, "interface_dipole_eV": 0.47, "alignment": "staggered (type II), with the lower conduction edge in SnS and the higher valence edge in IrAs₃"}, "standard_errors": {}, "definitions": {"valence_offset_eV": "The film's valence edge less the substrate's.", "conduction_offset_eV": "The film's conduction edge less the substrate's.", "work_of_separation_J_per_m2": "The energy to part the interface into two relaxed slabs, with the film still strained.", "shortest_distance_across_A": "The shortest distance between an atom of the substrate and one of the film.", "interface_dipole_eV": "How far joining raises the film's levels against the substrate's, from where a common vacuum level puts them."}, "search": ["the learned potential PET-MAD, with D3's dispersion, relaxed 32 placings of 2 pairs of endings, and has a work of separation of 1.02 J/m² for this one", "SnS ends, before relaxing and in one cell of its face, in Sn, S at 0.3 Å, S at 2.6 Å, Sn at 2.9 Å", "IrAs₃ ends, before relaxing and in one cell of its face, in Ir, As₂ at 0.9 Å, As at 1.2 Å, As₂ at 2.1 Å (the cut goes through a plane of Ir₂, and leaves it partly filled, with Ir)"], "other_endings": null, "bonding": "shortest distance across 2.38 Å (Ir–S, the film's atom first); contacts within 1.17 times their covalent radii and 0.7 Å of both atoms' shortest: Ir–S 1.9 per nm² at 2.38–2.42 Å, Ir–Sn 3.8 per nm² at 2.60–2.80 Å, As–Sn 2.9 per nm² at 2.77–2.92 Å", "structure": {"cell_A": [[0.0, 8.852, 0.0], [-11.887, 0.0, 0.0], [0.0, 0.0, 60.48]], "symbols": "Sn S S Sn Sn S S Sn Sn S S Sn Sn S S Sn Sn S S Sn Sn S S Sn Sn S S Sn Sn S S Sn Sn S S Sn Sn S S Sn Sn S S Sn Sn S S Sn Sn S S Sn Sn S S Sn Sn S S Sn Sn S S Sn Sn S S Sn Sn S S Sn Sn S S Sn Sn S S Sn Sn S S Sn Sn S S Sn Sn S S Sn Sn S S Sn Ir As As As As As As Ir Ir As As As As As As Ir Ir As As As As As As Ir Ir As As As As As As Ir Ir As As As As As As Ir Ir As As As As As As Ir Ir As As As As As As Ir Ir As As As As As As Ir Ir As As As As As As Ir Ir As As As As As As Ir Ir As As As As As As Ir Ir As As As As As As Ir Ir As As As As As As Ir Ir As As As As As As Ir Ir As As As As As As Ir Ir As As As As As As Ir", "substrate_atoms": 96, "positions_from_the_learned_potential_A": [[-4.96, 3.97, 7.82], [-6.94, 2.23, 8.19], [-4.96, 4.43, 10.39], [-6.94, 1.74, 10.74], [-4.95, 2.77, 13.44], [-6.93, 0.07, 13.78], [-4.95, 2.28, 16.03], [-6.93, 0.56, 16.37], [-4.95, 3.87, 19.02], [-6.93, 2.14, 19.36], [-4.95, 4.36, 21.61], [-6.93, 1.66, 21.95], [-4.79, 2.78, 24.69], [-6.93, 8.85, 24.9], [-5.18, 2.57, 27.25], [-6.96, 0.71, 27.32], [-4.96, 8.39, 7.82], [-6.94, 6.66, 8.19], [-4.96, 0.01, 10.39], [-6.94, 6.16, 10.74], [-4.95, 7.2, 13.44], [-6.93, 4.5, 13.78], [-4.95, 6.71, 16.03], [-6.93, 4.98, 16.37], [-4.95, 8.3, 19.02], [-6.93, 6.57, 19.36], [-4.95, 8.78, 21.61], [-6.93, 6.08, 21.95], [-4.91, 7.11, 24.96], [-6.92, 4.42, 24.79], [-5.22, 6.43, 27.54], [-7.03, 4.63, 27.39], [-1.0, 3.97, 7.82], [-2.98, 2.23, 8.19], [-1.0, 4.43, 10.39], [-2.98, 1.74, 10.74], [-0.99, 2.77, 13.44], [-2.97, 0.07, 13.78], [-0.99, 2.28, 16.03], [-2.97, 0.56, 16.37], [-0.99, 3.87, 19.02], [-2.97, 2.14, 19.36], [-0.99, 4.36, 21.61], [-2.97, 1.66, 21.95], [-0.98, 2.66, 24.79], [-3.13, 0.04, 25.66], [-0.79, 2.0, 27.3], [-3.62, 0.59, 28.25], [-1.0, 8.39, 7.82], [-2.98, 6.66, 8.19], [-1.0, 0.01, 10.39], [-2.98, 6.16, 10.74], [-0.99, 7.2, 13.44], [-2.97, 4.5, 13.78], [-0.99, 6.71, 16.03], [-2.97, 4.98, 16.37], [-0.99, 8.3, 19.02], [-2.97, 6.57, 19.36], [-0.99, 8.78, 21.61], [-2.97, 6.08, 21.95], [-1.13, 7.3, 24.75], [-2.82, 4.44, 25.35], [-0.75, 6.8, 27.22], [-2.54, 4.97, 27.98], [-8.92, 3.97, 7.82], [-10.9, 2.23, 8.19], [-8.92, 4.43, 10.39], [-10.91, 1.74, 10.74], [-8.91, 2.77, 13.44], [-10.9, 0.07, 13.78], [-8.91, 2.28, 16.03], [-10.9, 0.56, 16.37], [-8.91, 3.87, 19.02], [-10.9, 2.14, 19.36], [-8.91, 4.36, 21.61], [-10.9, 1.66, 21.95], [-8.9, 2.67, 24.53], [-10.86, 0.01, 25.0], [-8.9, 2.25, 27.18], [-10.83, 0.26, 27.67], [-8.92, 8.39, 7.82], [-10.9, 6.66, 8.19], [-8.92, 0.01, 10.39], [-10.91, 6.16, 10.74], [-8.91, 7.2, 13.44], [-10.9, 4.5, 13.78], [-8.91, 6.71, 16.03], [-10.9, 4.98, 16.37], [-8.91, 8.3, 19.02], [-10.9, 6.57, 19.36], [-8.91, 8.78, 21.61], [-10.9, 6.08, 21.95], [-8.97, 7.12, 24.52], [-10.9, 4.41, 24.89], [-8.92, 6.56, 27.1], [-10.84, 4.95, 27.39], [-5.94, 3.47, 52.66], [-3.87, 2.51, 52.17], [-4.33, 0.05, 52.08], [-0.13, 1.24, 51.83], [-6.92, 2.56, 50.78], [-6.71, 0.09, 50.84], [-10.2, 1.3, 50.1], [-3.09, 7.96, 50.03], [-2.98, 3.5, 50.05], [-1.87, 1.28, 49.97], [-5.04, 0.09, 49.0], [-5.01, 2.61, 49.06], [-0.11, 1.31, 48.22], [-2.16, 4.42, 47.91], [-2.17, 7.06, 47.9], [-0.05, 3.53, 47.02], [-5.99, 3.53, 47.02], [-3.89, 7.07, 46.15], [-3.88, 4.42, 46.15], [-5.94, 1.32, 45.84], [-0.96, 2.58, 44.95], [-0.95, 0.05, 44.95], [-4.21, 1.31, 44.07], [-3.02, 3.53, 44.03], [-3.02, 7.96, 44.03], [-7.78, 1.32, 44.0], [-11.02, 0.06, 43.11], [-11.03, 2.58, 43.12], [-6.05, 1.31, 42.22], [-2.16, 8.84, 41.92], [-2.16, 2.63, 41.92], [-6.0, 3.53, 41.04], [-0.05, 3.53, 41.05], [-3.89, 2.64, 40.17], [-3.88, 8.85, 40.17], [-11.88, 1.32, 39.87], [-6.91, 2.58, 38.98], [-6.9, 0.05, 38.97], [-10.15, 1.31, 38.09], [-3.02, 7.95, 38.06], [-3.02, 3.53, 38.06], [-1.83, 1.32, 38.02], [-5.08, 0.06, 37.14], [-5.09, 2.58, 37.14], [-0.1, 1.31, 36.25], [-2.16, 4.42, 35.94], [-2.16, 7.06, 35.94], [-0.05, 3.53, 35.07], [-5.99, 3.53, 35.07], [-3.89, 7.04, 34.2], [-3.89, 4.42, 34.21], [-5.95, 1.31, 33.92], [-0.99, 2.63, 33.0], [-0.98, 0.11, 33.09], [-4.17, 1.25, 32.2], [-3.07, 3.48, 32.09], [-2.94, 7.93, 32.11], [-7.76, 1.29, 32.04], [-11.15, 0.16, 31.25], [-11.07, 2.68, 31.1], [-5.93, 1.34, 30.42], [-1.64, 8.78, 30.14], [-2.23, 2.4, 30.04], [-0.31, 3.52, 29.09], [-0.0, 7.89, 52.66], [-9.81, 6.94, 52.17], [-10.28, 4.47, 52.08], [-6.07, 5.66, 51.83], [-0.98, 6.99, 50.78], [-0.76, 4.51, 50.84], [-4.26, 5.72, 50.1], [-9.04, 3.54, 50.03], [-8.93, 7.93, 50.05], [-7.81, 5.7, 49.97], [-10.98, 4.51, 49.0], [-10.96, 7.03, 49.06], [-6.05, 5.74, 48.22], [-8.1, 8.85, 47.91], [-8.11, 2.64, 47.9], [-6.0, 7.95, 47.02], [-0.05, 7.95, 47.02], [-9.83, 2.64, 46.15], [-9.83, 8.85, 46.15], [-11.88, 5.74, 45.84], [-6.91, 7.0, 44.95], [-6.9, 4.48, 44.95], [-10.15, 5.74, 44.07], [-8.97, 7.95, 44.03], [-8.96, 3.53, 44.03], [-1.83, 5.75, 44.0], [-5.08, 4.48, 43.11], [-5.09, 7.01, 43.12], [-0.1, 5.74, 42.22], [-8.1, 4.42, 41.92], [-8.11, 7.06, 41.92], [-0.05, 7.95, 41.04], [-5.99, 7.95, 41.05], [-9.83, 7.07, 40.17], [-9.83, 4.42, 40.17], [-5.94, 5.74, 39.87], [-0.96, 7.0, 38.98], [-0.95, 4.48, 38.97], [-4.21, 5.74, 38.09], [-8.97, 3.53, 38.06], [-8.96, 7.96, 38.06], [-7.78, 5.75, 38.02], [-11.02, 4.48, 37.14], [-11.03, 7.01, 37.14], [-6.05, 5.74, 36.25], [-8.1, 8.84, 35.94], [-8.11, 2.63, 35.94], [-6.0, 7.95, 35.07], [-0.05, 7.95, 35.07], [-9.83, 2.63, 34.16], [-9.83, 8.83, 34.18], [-11.87, 5.73, 33.89], [-6.93, 7.06, 32.98], [-6.94, 4.53, 33.09], [-10.14, 5.7, 32.11], [-8.99, 7.95, 32.02], [-8.92, 3.55, 32.05], [-1.81, 5.69, 32.05], [-5.21, 4.57, 31.26], [-5.03, 7.06, 31.18], [-0.06, 5.67, 30.34], [-7.57, 4.56, 30.17], [-7.96, 7.07, 29.97], [-5.88, 8.09, 29.16]], "relaxed_positions_A": [[-4.96, 3.97, 7.82], [-6.94, 2.23, 8.19], [-4.96, 4.43, 10.39], [-6.94, 1.74, 10.74], [-4.95, 2.77, 13.44], [-6.93, 0.07, 13.78], [-4.95, 2.28, 16.03], [-6.93, 0.56, 16.37], [-4.95, 3.87, 19.02], [-6.93, 2.14, 19.36], [-4.95, 4.36, 21.61], [-6.93, 1.66, 21.95], [-4.79, 2.86, 24.7], [-6.93, 8.84, 24.92], [-5.22, 2.6, 27.23], [-6.96, 0.72, 27.34], [-4.96, 8.39, 7.82], [-6.94, 6.66, 8.19], [-4.96, 0.01, 10.39], [-6.94, 6.16, 10.74], [-4.95, 7.2, 13.44], [-6.93, 4.5, 13.78], [-4.95, 6.71, 16.03], [-6.93, 4.98, 16.37], [-4.95, 8.3, 19.02], [-6.93, 6.57, 19.36], [-4.95, 8.78, 21.61], [-6.93, 6.08, 21.95], [-4.95, 7.08, 24.97], [-6.96, 4.44, 24.82], [-5.27, 6.43, 27.5], [-7.06, 4.65, 27.4], [-1.0, 3.97, 7.82], [-2.98, 2.23, 8.19], [-1.0, 4.43, 10.39], [-2.98, 1.74, 10.74], [-0.99, 2.77, 13.44], [-2.97, 0.07, 13.78], [-0.99, 2.28, 16.03], [-2.97, 0.56, 16.37], [-0.99, 3.87, 19.02], [-2.97, 2.14, 19.36], [-0.99, 4.36, 21.61], [-2.97, 1.66, 21.95], [-1.02, 2.65, 24.84], [-3.16, 0.01, 25.64], [-0.78, 1.98, 27.34], [-3.6, 0.55, 28.24], [-1.0, 8.39, 7.82], [-2.98, 6.66, 8.19], [-1.0, 0.01, 10.39], [-2.98, 6.16, 10.74], [-0.99, 7.2, 13.44], [-2.97, 4.5, 13.78], [-0.99, 6.71, 16.03], [-2.97, 4.98, 16.37], [-0.99, 8.3, 19.02], [-2.97, 6.57, 19.36], [-0.99, 8.78, 21.61], [-2.97, 6.08, 21.95], [-1.14, 7.32, 24.72], [-2.8, 4.46, 25.47], [-0.75, 6.86, 27.19], [-2.49, 5.04, 28.12], [-8.92, 3.97, 7.82], [-10.9, 2.23, 8.19], [-8.92, 4.43, 10.39], [-10.91, 1.74, 10.74], [-8.91, 2.77, 13.44], [-10.9, 0.07, 13.78], [-8.91, 2.28, 16.03], [-10.9, 0.56, 16.37], [-8.91, 3.87, 19.02], [-10.9, 2.14, 19.36], [-8.91, 4.36, 21.61], [-10.9, 1.66, 21.95], [-8.92, 2.65, 24.57], [-10.86, 0.03, 25.0], [-8.89, 2.29, 27.2], [-10.83, 0.24, 27.66], [-8.92, 8.39, 7.82], [-10.9, 6.66, 8.19], [-8.92, 0.01, 10.39], [-10.91, 6.16, 10.74], [-8.91, 7.2, 13.44], [-10.9, 4.5, 13.78], [-8.91, 6.71, 16.03], [-10.9, 4.98, 16.37], [-8.91, 8.3, 19.02], [-10.9, 6.57, 19.36], [-8.91, 8.78, 21.61], [-10.9, 6.08, 21.95], [-8.97, 7.13, 24.47], [-10.94, 4.36, 24.93], [-8.95, 6.52, 27.01], [-10.89, 5.0, 27.38], [-5.92, 3.49, 52.68], [-3.85, 2.53, 52.19], [-4.31, 0.07, 52.1], [-0.11, 1.26, 51.86], [-6.9, 2.58, 50.81], [-6.69, 0.1, 50.86], [-10.18, 1.31, 50.12], [-3.07, 7.98, 50.05], [-2.96, 3.52, 50.07], [-1.85, 1.29, 49.99], [-5.02, 0.1, 49.02], [-4.99, 2.63, 49.08], [-0.09, 1.33, 48.24], [-2.14, 4.44, 47.93], [-2.15, 7.08, 47.92], [-0.03, 3.55, 47.04], [-5.97, 3.54, 47.04], [-3.87, 7.09, 46.17], [-3.86, 4.44, 46.17], [-5.92, 1.33, 45.86], [-0.94, 2.6, 44.97], [-0.93, 0.07, 44.97], [-4.19, 1.33, 44.09], [-3.0, 3.55, 44.05], [-3.0, 7.97, 44.05], [-7.76, 1.34, 44.02], [-11.0, 0.07, 43.13], [-11.01, 2.6, 43.14], [-6.03, 1.33, 42.24], [-2.14, 8.86, 41.94], [-2.14, 2.65, 41.94], [-5.98, 3.55, 41.06], [-0.03, 3.54, 41.07], [-3.87, 2.66, 40.19], [-3.86, 8.87, 40.19], [-11.86, 1.33, 39.89], [-6.89, 2.6, 39.0], [-6.88, 0.07, 38.99], [-10.13, 1.33, 38.11], [-3.0, 7.97, 38.08], [-3.0, 3.55, 38.08], [-1.81, 1.34, 38.04], [-5.06, 0.07, 37.16], [-5.07, 2.6, 37.16], [-0.08, 1.33, 36.27], [-2.14, 4.44, 35.96], [-2.14, 7.08, 35.96], [-0.03, 3.55, 35.09], [-5.97, 3.54, 35.09], [-3.87, 7.06, 34.22], [-3.87, 4.44, 34.21], [-5.93, 1.33, 33.93], [-0.96, 2.64, 33.0], [-0.96, 0.12, 33.11], [-4.15, 1.27, 32.21], [-3.05, 3.52, 32.11], [-2.93, 7.95, 32.14], [-7.73, 1.29, 32.05], [-11.16, 0.13, 31.27], [-11.03, 2.63, 31.08], [-5.89, 1.34, 30.4], [-1.69, 8.83, 30.16], [-2.28, 2.45, 30.02], [-0.33, 3.54, 29.07], [0.02, 7.91, 52.68], [-9.79, 6.95, 52.19], [-10.26, 4.49, 52.1], [-6.05, 5.68, 51.86], [-0.96, 7.0, 50.81], [-0.74, 4.53, 50.86], [-4.24, 5.74, 50.12], [-9.02, 3.55, 50.05], [-8.91, 7.95, 50.07], [-7.79, 5.72, 49.99], [-10.96, 4.53, 49.02], [-10.94, 7.05, 49.08], [-6.03, 5.76, 48.24], [-8.08, 8.87, 47.93], [-8.09, 2.65, 47.92], [-5.98, 7.97, 47.04], [-0.03, 7.97, 47.04], [-9.81, 2.66, 46.17], [-9.81, 8.87, 46.17], [-11.86, 5.76, 45.86], [-6.89, 7.02, 44.97], [-6.88, 4.5, 44.97], [-10.13, 5.76, 44.09], [-8.95, 7.97, 44.05], [-8.94, 3.55, 44.05], [-1.81, 5.76, 44.02], [-5.06, 4.5, 43.13], [-5.07, 7.02, 43.14], [-0.08, 5.76, 42.24], [-8.08, 4.44, 41.94], [-8.09, 7.08, 41.94], [-0.03, 7.97, 41.06], [-5.97, 7.97, 41.07], [-9.81, 7.09, 40.19], [-9.81, 4.44, 40.19], [-5.92, 5.76, 39.89], [-0.94, 7.02, 39.0], [-0.93, 4.5, 38.99], [-4.19, 5.76, 38.11], [-8.95, 3.55, 38.08], [-8.94, 7.97, 38.08], [-7.76, 5.76, 38.04], [-11.0, 4.5, 37.16], [-11.01, 7.02, 37.16], [-6.03, 5.76, 36.27], [-8.08, 8.86, 35.96], [-8.09, 2.65, 35.96], [-5.98, 7.97, 35.09], [-0.03, 7.97, 35.09], [-9.82, 2.64, 34.17], [-9.81, 8.85, 34.19], [-11.86, 5.75, 33.9], [-6.9, 7.07, 33.0], [-6.92, 4.53, 33.08], [-10.11, 5.71, 32.12], [-8.96, 7.95, 32.06], [-8.91, 3.52, 32.06], [-1.78, 5.71, 32.05], [-5.19, 4.58, 31.24], [-5.02, 7.07, 31.18], [-0.0, 5.68, 30.32], [-7.57, 4.64, 30.17], [-8.01, 7.09, 29.94], [-5.86, 8.08, 29.17]], "largest_force_eV_per_A": 0.079}, "notes_on_the_results": {"warnings": ["IrAs₃'s bare levels, and so the dipole, are those of its partly filled plane, and may be far from a real surface's. So may the line-up, where the crystals hardly bond.", "The comparison with measurements had no search of the whole zone, and took every spin–orbit shift from r²SCAN, so it doesn't test how the edges of SnS are found here."], "why_null": "Values of other_endings that aren't known to be sound are left out."}, "run_times": ["structure search with the learned potential PET-MAD and D3 (224 atoms): 592 s on 16 vCPUs (AMD EPYC).", "r²SCAN+rVV10 potentials and edges of a bulk crystal in our DFT code, 2 runs (8 to 16 atoms): 7 to 8 s each on 16 vCPUs (AMD EPYC, Intel Xeon).", "HSE06 band edges of a bulk crystal in our DFT code, 2 runs (8 to 16 atoms): 20 to 31 s each on 16 vCPUs (AMD EPYC, Intel Xeon).", "r²SCAN+rVV10 relaxation of a slab in our DFT code, 5 runs (96 to 224 atoms): 121 to 1,683 s each on 16 vCPUs (Intel Xeon).", "r²SCAN+rVV10 single point of a slab in our DFT code, 2 runs (224 atoms): 362 to 810 s each on 60 vCPUs (Intel Xeon).", "r²SCAN+rVV10 single point of a slab in our DFT code, 3 runs (96 to 128 atoms): 111 to 338 s each on 16 vCPUs (Intel Xeon).", "HSE06 band edges of SnS, at listed points and over the zone, in our DFT code (8 atoms): 13 s on 16 vCPUs (AMD EPYC).", "HSE06 band edges of IrAs₃, at listed points and over the zone, in our DFT code (16 atoms): 15 s on 16 vCPUs (AMD EPYC)."]}